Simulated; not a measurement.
{"material": "amorphous Si₅₈Y₂₉Ta₁₃ oxynitride with 12% N", "family": "silicate, aluminate and oxynitride glasses", "design": {"Al": 0, "Mg": 0, "Sr": 0, "La": 0, "Y": 29, "Sc": 0, "Ta": 13, "Ti": 0, "nitrogen": 12}, "nominal_atomic_percent": {"Si": 20.63, "Y": 10.31, "Ta": 4.62, "O": 56.7, "N": 7.73}, "method": "One small cell of this glass, which a learned potential quenched from the melt. r²SCAN in the DFT code relaxed the atoms without spin, in a cell whose volume the potential had set, and HSE06 was run on the result. A gap lies between a cell's highest filled and lowest empty levels at Γ, so tail and defect states count. The formation energy is from the elements' crystals and O₂ and N₂ molecules, with no correction. The quench is many orders of magnitude faster than any real melt's, and the glass has no hydrogen or pores, so a deposited film may be denser or lighter. This composition may crystallise, unmix or lose nitrogen when it is really melted.", "check_against_measurements": "None of these values has been checked against measurements.", "atoms_in_the_cell": {"N": 6, "O": 45, "Si": 16, "Ta": 4, "Y": 8}, "shows_crystalline_order": false, "formation_energy_ev_per_atom": -2.894, "r2scan_gap_ev": 3.692, "hse06_gap_ev": 4.699, "relaxation": {"converged": true, "steps": 16, "energy_change_ev": -0.213, "largest_force_left_ev_per_angstrom": 0.027}, "structure_from_the_learned_potential": {"cubic_cell_side_angstrom": 10.277, "positions_angstrom": {"N": [[4.617, 0.103, 7.818], [3.676, 8.142, 3.76], [5.937, 7.648, 8.032], [9.877, 7.706, 8.447], [8.149, 0.886, 5.501], [6.577, 2.373, 2.781]], "O": [[1.703, 4.374, 7.071], [9.542, 9.352, 3.16], [9.556, 4.733, 7.903], [8.54, 0.834, 1.644], [8.346, 8.443, 5.846], [7.133, 5.28, 3.644], [0.933, 0.837, 1.803], [8.401, 7.093, 0.384], [7.189, 10.003, 7.752], [3.812, 6.98, 6.326], [3.782, 3.571, 1.29], [7.27, 4.841, 8.976], [2.832, 2.983, 3.519], [10.046, 3.076, 5.859], [0.215, 3.13, 9.935], [5.023, 10.095, 2.28], [0.624, 6.482, 0.402], [3.294, 0.443, 4.327], [3.343, 8.466, 1.1], [1.026, 8.448, 6.047], [6.117, 5.752, 1.294], [9.525, 5.954, 2.654], [7.442, 3.318, 5.517], [5.006, 2.297, 5.053], [9.096, 2.615, 3.484], [1.396, 7.221, 2.751], [6.317, 5.739, 6.229], [1.533, 4.552, 2.16], [3.483, 6.014, 2.071], [10.04, 9.087, 0.572], [8.131, 2.233, 8.297], [4.535, 4.738, 3.784], [7.075, 7.868, 3.022], [2.651, 2.164, 6.099], [9.817, 10.146, 7.378], [1.976, 9.278, 8.194], [2.862, 2.355, 8.646], [4.257, 5.534, 9.211], [8.122, 3.464, 0.933], [5.41, 2.192, 9.168], [5.643, 9.394, 10.089], [3.584, 0.679, 0.16], [5.594, 9.472, 4.805], [9.96, 5.791, 5.709], [4.362, 3.966, 7.08]], "Si": [[3.277, 4.422, 2.602], [3.42, 2.05, 4.685], [8.417, 9.905, 6.615], [4.1, 1.255, 8.959], [8.786, 2.411, 5.101], [3.004, 7.502, 2.389], [2.897, 3.305, 7.252], [4.38, 9.637, 3.734], [5.83, 9.268, 8.426], [0.708, 5.939, 1.921], [0.162, 4.505, 6.545], [8.138, 2.378, 2.149], [0.541, 8.85, 7.617], [9.947, 10.155, 1.788], [4.395, 9.666, 0.807], [9.854, 7.645, 10.107]], "Ta": [[7.635, 6.399, 2.023], [8.778, 3.581, 9.291], [6.156, 3.653, 4.071], [4.9, 6.08, 7.558]], "Y": [[1.876, 2.437, 0.802], [8.126, 6.521, 7.498], [6.353, 1.89, 7.086], [5.483, 6.867, 4.505], [7.394, 10.034, 3.588], [5.492, 4.158, 0.01], [3.171, 9.084, 6.421], [10.078, 7.612, 4.505]]}}, "structure_relaxed_by_dft": {"cubic_cell_side_angstrom": 10.277, "positions_angstrom": {"N": [[4.633, 0.123, 7.792], [3.591, 8.293, 3.789], [5.952, 7.666, 7.916], [9.818, 7.669, 8.405], [8.217, 0.85, 5.501], [6.68, 2.296, 2.939]], "O": [[1.694, 4.403, 7.161], [9.542, 9.308, 3.139], [9.486, 4.687, 7.899], [8.542, 0.812, 1.675], [8.377, 8.427, 5.837], [7.176, 5.232, 3.595], [0.927, 0.806, 1.759], [8.361, 7.051, 0.356], [7.216, 10.006, 7.744], [3.738, 6.984, 6.216], [3.752, 3.616, 1.29], [7.209, 4.81, 8.962], [2.798, 3.05, 3.596], [10.129, 3.026, 5.911], [0.212, 3.177, 9.935], [5.0, 10.131, 2.245], [0.577, 6.445, 0.358], [3.322, 0.556, 4.349], [3.364, 8.44, 1.087], [1.017, 8.41, 6.032], [6.112, 5.692, 1.264], [9.517, 5.988, 2.624], [7.553, 3.294, 5.59], [5.028, 2.368, 5.147], [9.203, 2.573, 3.51], [1.379, 7.259, 2.686], [6.214, 5.698, 6.1], [1.579, 4.63, 2.157], [3.594, 6.087, 2.338], [10.031, 9.046, 0.548], [8.181, 2.17, 8.39], [4.601, 4.618, 3.784], [6.956, 7.83, 2.975], [2.664, 2.212, 6.161], [9.872, 10.11, 7.38], [1.993, 9.189, 8.183], [2.871, 2.359, 8.7], [4.147, 5.763, 9.137], [8.182, 3.455, 1.008], [5.426, 2.215, 9.167], [5.643, 9.345, 10.055], [3.591, 0.651, 0.131], [5.611, 9.587, 4.762], [9.974, 5.739, 5.715], [4.345, 4.022, 7.214]], "Si": [[3.295, 4.416, 2.643], [3.451, 2.14, 4.757], [8.47, 9.88, 6.627], [4.131, 1.261, 8.961], [8.878, 2.371, 5.124], [2.98, 7.575, 2.426], [2.897, 3.335, 7.325], [4.384, 9.744, 3.728], [5.84, 9.261, 8.383], [0.685, 5.962, 1.888], [0.164, 4.476, 6.6], [8.198, 2.362, 2.2], [0.547, 8.784, 7.612], [9.947, 10.114, 1.766], [4.406, 9.646, 0.781], [9.806, 7.611, 10.067]], "Ta": [[7.6, 6.372, 1.992], [8.744, 3.575, 9.336], [6.262, 3.637, 4.159], [4.84, 6.15, 7.454]], "Y": [[1.837, 2.439, 0.759], [8.067, 6.46, 7.443], [6.402, 1.865, 7.118], [5.311, 6.74, 4.322], [7.422, 10.028, 3.589], [5.305, 4.296, 10.119], [3.139, 9.108, 6.384], [10.062, 7.571, 4.518]]}}, "run_times": ["a learned potential's quench at 7 K/ps in LAMMPS, 4 melts to a run, 4 runs (399 to 402 atoms): 3,820 to 4,298 s each on 4 vCPUs (AMD EPYC).", "a learned potential's quench of 6 small cells in LAMMPS (79 atoms): 237 s on 4 vCPUs (AMD EPYC).", "r²SCAN relaxation, 6 runs (79 to 81 atoms): 22 to 61 s each on 16 vCPUs (AMD EPYC, Intel Xeon).", "r²SCAN single point, 6 runs (79 to 81 atoms): 6 to 11 s each on 16 vCPUs (AMD EPYC, Intel Xeon).", "HSE06 single point, 6 runs (79 to 81 atoms): 13 to 23 s each on 16 vCPUs (AMD EPYC, Intel Xeon)."]}